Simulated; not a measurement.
{"formula": "Ag2Zr3OF12", "space_group": "R-3m", "property": "Bader charges", "method": {"name": "r²SCAN, with Bader's analysis of the density", "program": "our DFT code", "known_error": "In our tests on over 100 crystals, our DFT code's and VASP's mean charges of an element differed by 0.01 e in the median, and by about 0.3 e at most, in perchlorates, where our DFT code's match a calculation with all the electrons."}, "notes": ["A Bader charge is not an oxidation state: in a salt it's usually smaller, and in an alloy it also counts how the atoms share the space.", "Our own script averages the atoms' charges, and gives any maximum of the density on a bond between two like atoms of a non-metal or metalloid to those atoms.", "The remaining notes are on the crystal's structure and ground state.", "r²SCAN puts Cu's and Ag's filled d levels too high, so such a compound's gap is typically 1 to 2 eV too narrow, and can close."], "values": {"mean_charges_e": {"Ag": 0.85, "Zr": 2.86, "O": -1.28, "F": -0.75}, "mean_basin_volumes_Å3": {"Ag": 19.5, "Zr": 9.3, "O": 12.7, "F": 12.4}}, "structure": {"cell": {"a": 7.655, "c": 26.946}, "sites": [["Ag", "3a", 0, 0, 0], ["Ag", "3b", 0, 0, 0.5], ["Ag", "6c", 0, 0, 0.1328], ["Zr", "18h", 0.1515, 0.8485, 0.2665], ["O", "6c", 0, 0, 0.2831], ["F", "18f", 0.3466, 0, 0], ["F", "18h", 0.1119, 0.8881, 0.5868], ["F", "18h", 0.1425, 0.8575, 0.1931], ["F", "18h", 0.1605, 0.8395, 0.9179]], "relaxed_in": "r²SCAN", "starting_structure": "a guess, made by putting other elements into another crystal's structure, and relaxing or resizing it with learned potentials"}, "ground_state": {"method": "r²SCAN", "program": "our DFT code", "energy_above_hull_meV_per_atom": 0, "magnetic_order": "none"}, "run_times": {"this_property": ["Our DFT code, r²SCAN single point with Bader charges (36 atoms, 108 k-points): 15 s on 16 vCPUs (AMD EPYC)."]}}